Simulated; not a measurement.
{"material": "amorphous Si₄₅La₃₆Ta₁₉ oxide", "family": "silicate, aluminate and oxynitride glasses", "design": {"Al": 0, "Mg": 0, "Sr": 0, "La": 36, "Y": 0, "Sc": 0, "Ta": 19, "Ti": 0, "nitrogen": 0}, "nominal_atomic_percent": {"Si": 15.44, "La": 12.35, "Ta": 6.52, "O": 65.69}, "method": "One small cell of this glass, which a learned potential quenched from the melt. r²SCAN in the DFT code relaxed the atoms without spin, in a cell whose volume the potential had set, and HSE06 was run on the result. A gap lies between a cell's highest filled and lowest empty levels at Γ, so tail and defect states count. The formation energy is from the elements' crystals and O₂ and N₂ molecules, with no correction. The quench is many orders of magnitude faster than any real melt's, and the glass has no hydrogen or pores, so a deposited film may be denser or lighter. This composition may crystallise or unmix when it is really melted.", "check_against_measurements": "None of these values has been checked against measurements.", "atoms_in_the_cell": {"La": 9, "O": 52, "Si": 13, "Ta": 5}, "shows_crystalline_order": false, "formation_energy_ev_per_atom": -3.203, "r2scan_gap_ev": 4.14, "hse06_gap_ev": 5.304, "relaxation": {"converged": true, "steps": 16, "energy_change_ev": -0.275, "largest_force_left_ev_per_angstrom": 0.024}, "structure_from_the_learned_potential": {"cubic_cell_side_angstrom": 10.5, "positions_angstrom": {"La": [[6.454, 8.107, 7.638], [9.516, 5.795, 1.769], [3.436, 1.666, 1.961], [1.565, 3.635, 4.781], [3.529, 2.77, 8.35], [2.941, 0.127, 5.518], [8.485, 9.537, 10.425], [8.203, 4.709, 5.702], [2.848, 7.144, 8.048]], "O": [[8.696, 10.389, 4.46], [1.822, 0.572, 0.872], [5.945, 8.336, 3.501], [10.036, 4.874, 9.226], [1.714, 8.961, 6.889], [9.053, 0.772, 1.864], [5.018, 7.097, 9.551], [7.233, 0.337, 7.102], [7.833, 6.303, 3.403], [9.83, 7.755, 5.838], [4.037, 5.959, 4.205], [0.48, 10.124, 9.166], [9.43, 2.567, 7.448], [1.706, 1.724, 7.269], [6.325, 6.837, 1.346], [4.309, 9.041, 7.981], [9.485, 3.499, 1.467], [8.157, 8.607, 2.128], [0.127, 9.158, 1.087], [10.05, 0.221, 6.861], [6.052, 4.786, 5.441], [3.903, 0.709, 9.619], [2.49, 8.729, 10.117], [2.166, 6.516, 2.497], [1.335, 5.156, 0.57], [8.676, 8.797, 8.212], [10.261, 5.428, 4.428], [6.312, 9.483, 9.658], [9.381, 1.49, 9.99], [7.251, 2.384, 0.585], [1.169, 2.832, 9.582], [9.693, 2.596, 4.885], [10.312, 7.797, 3.302], [4.637, 0.239, 3.591], [0.234, 7.178, 8.392], [3.451, 4.319, 6.174], [4.018, 5.573, 0.895], [8.228, 6.125, 7.715], [3.407, 8.534, 3.743], [2.583, 3.897, 2.479], [0.861, 10.217, 3.875], [4.733, 1.438, 6.761], [2.243, 4.924, 8.658], [6.303, 4.791, 10.163], [4.553, 9.35, 1.387], [4.693, 6.655, 6.663], [1.745, 6.945, 5.036], [8.867, 6.94, 10.288], [2.54, 1.854, 4.19], [6.234, 2.591, 8.562], [7.172, 2.469, 5.992], [4.66, 2.898, 0.178]], "Si": [[2.629, 5.224, 1.604], [8.865, 2.131, 0.925], [4.592, 5.368, 5.658], [7.06, 7.503, 2.659], [1.045, 4.455, 9.608], [6.154, 3.139, 10.157], [5.43, 6.07, 0.236], [9.359, 6.343, 8.863], [6.28, 1.662, 7.14], [4.713, 9.265, 2.992], [1.299, 9.774, 0.111], [0.127, 6.997, 4.65], [2.886, 7.01, 3.863]], "Ta": [[0.144, 1.57, 8.413], [8.766, 1.266, 5.791], [4.413, 9.499, 9.867], [10.388, 8.837, 7.332], [9.87, 9.778, 2.991]]}}, "structure_relaxed_by_dft": {"cubic_cell_side_angstrom": 10.5, "positions_angstrom": {"La": [[6.354, 7.769, 7.69], [9.446, 5.764, 1.663], [3.43, 1.61, 2.037], [1.597, 3.622, 4.826], [3.577, 2.875, 8.381], [3.055, 0.114, 5.679], [8.463, 9.524, 10.314], [8.201, 4.767, 5.552], [2.721, 7.197, 8.159]], "O": [[8.726, 10.452, 4.488], [1.87, 0.593, 0.764], [5.946, 8.345, 3.487], [10.016, 4.883, 9.347], [1.652, 8.925, 6.872], [9.077, 0.774, 1.874], [5.064, 6.651, 9.352], [7.378, 0.579, 7.213], [7.73, 6.248, 3.265], [9.817, 7.682, 5.762], [4.044, 5.906, 4.164], [0.463, 10.051, 9.135], [9.581, 2.536, 7.456], [1.85, 1.651, 7.333], [6.159, 6.936, 1.282], [4.293, 9.018, 8.07], [9.389, 3.485, 1.457], [8.095, 8.594, 2.039], [0.117, 9.171, 1.057], [10.107, 0.219, 6.828], [6.095, 5.324, 5.833], [4.095, 0.772, 9.576], [2.522, 8.746, 10.159], [2.247, 6.536, 2.434], [1.367, 5.108, 0.587], [8.579, 8.762, 8.073], [10.26, 5.415, 4.317], [6.28, 9.212, 9.731], [9.451, 1.498, 9.981], [7.244, 2.165, 0.568], [1.2, 2.829, 9.586], [9.647, 2.674, 4.909], [10.255, 7.79, 3.231], [4.649, 0.238, 3.765], [0.184, 7.188, 8.363], [3.545, 4.353, 6.223], [4.034, 5.438, 0.874], [8.302, 6.009, 7.654], [3.413, 8.538, 3.739], [2.569, 3.873, 2.543], [0.845, 10.222, 3.736], [4.811, 1.521, 6.808], [2.157, 4.933, 8.597], [6.495, 4.681, 10.475], [4.522, 9.576, 1.462], [4.304, 6.952, 6.511], [1.731, 6.926, 4.944], [8.768, 6.967, 10.199], [2.52, 1.808, 4.291], [6.244, 2.739, 8.598], [7.181, 2.615, 5.967], [4.672, 2.881, 0.245]], "Si": [[2.647, 5.178, 1.626], [8.872, 2.083, 0.905], [4.518, 5.55, 5.718], [6.997, 7.513, 2.567], [1.04, 4.439, 9.625], [6.181, 3.077, 10.252], [5.452, 5.93, 0.239], [9.345, 6.307, 8.842], [6.344, 1.823, 7.178], [4.717, 9.313, 3.049], [1.294, 9.767, 0.101], [0.138, 6.972, 4.546], [2.92, 7.011, 3.829]], "Ta": [[0.238, 1.522, 8.435], [8.781, 1.307, 5.826], [4.422, 9.567, 9.894], [10.302, 8.794, 7.235], [9.836, 9.772, 2.948]]}}, "run_times": ["a learned potential's quench at 7 K/ps in LAMMPS, 4 melts to a run, 4 runs (402 to 403 atoms): 3,059 to 3,662 s each on 4 vCPUs (AMD EPYC, Intel Xeon).", "a learned potential's quench of 6 small cells in LAMMPS (76 atoms): 213 s on 4 vCPUs (AMD EPYC).", "r²SCAN relaxation, 6 runs (76 to 82 atoms): 70 to 160 s each on 16 vCPUs (AMD EPYC, Intel Xeon).", "r²SCAN single point, 6 runs (76 to 82 atoms): 7 to 13 s each on 16 vCPUs (AMD EPYC, Intel Xeon).", "HSE06 single point, 6 runs (76 to 82 atoms): 18 to 78 s each on 16 vCPUs (AMD EPYC, Intel Xeon)."]}